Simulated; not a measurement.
{"material": "I4/mmm Ba₂ZrO₄(110) on Pmc2₁ AlGaN₂(100) [wurtzite (11-20)]", "family": "junctions of semiconductors and insulators", "design": {"substrate": "AlGaN2", "film": "Ba2ZrO4", "fit": 1}, "method": "One abrupt interface between two stoichiometric slabs in vacuum, at 0 K, with the film strained to the substrate. Indices are on the axes of each space group's standard setting. Each crystal was relaxed beforehand in r²SCAN+rVV10 in VASP. The learned potential PET-MAD ranked its faces and endings, and with D3 chose the arrangement, and but for magnetic metals and some other magnets set the film's thinning and inner displacements and each slab's far face, which DFT holds as they are. r²SCAN+rVV10 in our DFT code (PAW, 480 eV, dipole correction) relaxed up to 6 Å on each side of the interface, and the same atoms of each slab alone, for up to three pairs of endings. The values are those of the pair with the highest work of separation less the cost of its two cuts, which is the potential's less what the bare slabs gain in DFT. Band edges are those of the unstrained bulk crystals in HSE06, plus any spin–orbit shift from r²SCAN in VASP, lined up by the atoms' potentials in each slab's middle, and followed to the interface along any field there.", "check_against_measurements": {"summary": "The valence offsets were compared with published measurements on 103 pairs, whatever face was measured, and the conduction offsets on 40, many of them derived from measured gaps. They were 0.91 and 0.93 eV off (root mean square). Half of the valence offsets were within 0.38 eV, but 19 missed by over 1 eV, and the worst by 3.9 eV. Sorted afterwards, those with a face that is said to be made neutral by a partly filled plane, or with a warning of a field, did no better than predicting no change, and those with a gap of over 6 eV were about 1.2 eV off. The work and the dipole are unchecked. About a fifth of the library was added after this comparison: most of its magnets, ordered alloys and semimetals, every crystal of over 24 atoms, and those with Pr, Nd or a noble gas.", "properties": {"valence offset": {"bar": "missed, with a mean error in a change of 0.92 eV, against a bar of 0.35 and 1.76 for predicting no change", "least_change_taken_as_resolved": "0.95 eV"}, "conduction offset": {"bar": "missed, with a mean error in a change of 0.70 eV, against a bar of 0.35 and 1.42 for predicting no change", "least_change_taken_as_resolved": "0.95 eV"}}}, "known_limit": "Our DFT code often warns that a k-mesh, which is shifted off Γ, lacks the crystal's symmetry. For 107 bulk crystals with that warning, the HSE06 gaps were within 0.1 eV of VASP's. Its effect on the slabs is untested.", "warnings": ["Under this face, AlGaN₂'s ordered cell has planes with unlike shares of Ga and Al, where a random alloy's are alike. So its bare levels and the values belong to this ordering and ending, and needn't be the alloy's.", "AlGaN₂ is a small ordered cell, which stands for a crystal whose mixed atoms are usually disordered. Its gap and band edges may differ from a random one's by a few tenths of an eV.", "Nothing tests how far the two crystals would react in time, or whether this interface could be grown. Other faces, endings or oxygen contents can give very different values."], "caution": "Some of these results are doubtful; see the notes after them.", "substrate": {"formula": "AlGaN2", "space_group": "Pmc2_1", "lattice_lengths_A": [3.141, 5.435, 5.088], "face": "(100)", "cells_in_the_ending": 1, "outer_planes_before_relaxing": "Al₂N₂, Ga₂N₂ at 1.6 Å", "on_the_relaxed_bare_face": "each element's outermost atom lies at a depth of 0.0 Å for N, 0.2 Å for Al and 1.5 Å for Ga", "hse06_gap_eV": 4.39, "r2scan_rvv10_gap_without_spin_orbit_coupling_eV": 3.55, "spin_orbit_coupling_included": true, "bare_ionisation_energy_eV": 6.69, "bare_electron_affinity_eV": 2.3}, "film": {"formula": "Ba2ZrO4", "space_group": "I4/mmm", "lattice_lengths_A": [4.182, 4.182, 13.431], "face": "(110)", "cells_in_the_ending": 1, "outer_planes_before_relaxing": "O, Ba₂ZrO₂ at 1.5 Å, O₂ at 3.0 Å (the cut goes through a plane of O₂, and leaves it partly filled, with O)", "on_the_relaxed_bare_face": "each element's outermost atom lies at a depth of 0.0 Å for O, 1.0 Å for Zr and 1.1 Å for Ba", "note": "The lattice lengths are the unstrained crystal's, and the bare levels the strained film's.", "hse06_gap_eV": 4.61, "r2scan_rvv10_gap_without_spin_orbit_coupling_eV": 3.61, "spin_orbit_coupling_included": true, "bare_ionisation_energy_eV": 6.16, "bare_electron_affinity_eV": 1.55}, "fit": "2 cells of Ba₂ZrO₄(110) on 3 of AlGaN₂(100), with [1-1-1] along [01-1], in 83.0 Å² and 242 atoms; the film is strained by +4.1% and +0.3% in the plane and −1.4% along its normal", "values": {"valence_offset_eV": -0.78, "conduction_offset_eV": -0.55, "work_of_separation_J_per_m2": 1.95, "shortest_distance_across_A": 1.77, "interface_dipole_eV": -1.3, "alignment": "staggered (type II), with the lower conduction edge in Ba₂ZrO₄ and the higher valence edge in AlGaN₂"}, "standard_errors": {}, "definitions": {"valence_offset_eV": "The film's valence edge less the substrate's.", "conduction_offset_eV": "The film's conduction edge less the substrate's.", "work_of_separation_J_per_m2": "The energy to part the interface into two relaxed slabs, with the film still strained.", "shortest_distance_across_A": "The shortest distance between an atom of the substrate and one of the film.", "interface_dipole_eV": "How far joining raises the film's levels against the substrate's, from where a common vacuum level puts them."}, "search": ["the learned potential PET-MAD, with D3's dispersion, relaxed 32 placings of 2 pairs of endings, and has a work of separation of 2.02 J/m² for this one", "AlGaN₂ ends, before relaxing and in one cell of its face, in Al₂N₂, Ga₂N₂ at 1.6 Å", "Ba₂ZrO₄ ends, before relaxing and in one cell of its face, in O, Ba₂ZrO₂ at 1.5 Å, O₂ at 3.0 Å (the cut goes through a plane of O₂, and leaves it partly filled, with O)", "AlGaN₂'s indices are on its ordered cell's axes, and its (100) is the (11-20) face of its parent wurtzite"], "other_endings": ["in the same DFT with AlGaN₂ ending in Ga₂N₂, Al₂N₂ at 1.6 Å, which ranks 0.36 J/m² behind: valence offset −0.63 eV, conduction offset −0.41 eV, dipole −1.45 eV and work of separation 1.59 J/m², with a bare ionisation energy of 6.97 eV for AlGaN₂ and O–Ga nearest across (its joined cell's furthest atom, of O, moved 1.63 Å; less sure, for a rearranged joined cell)"], "bonding": "shortest distance across 1.77 Å (O–Al, the film's atom first); contacts within 1.17 times their covalent radii and 0.7 Å of both atoms' shortest: O–Al 4.8 per nm² at 1.77–1.83 Å, Zr–N 2.4 per nm² at 2.36 Å, Ba–N 4.8 per nm² at 2.67–2.96 Å, Ba–Al 1.2 per nm² at 3.35 Å", "structure": {"cell_A": [[5.088, 5.435, 0.0], [-10.175, 5.435, 0.0], [0.0, 0.0, 51.84]], "symbols": "Ga Ga N N Al Al N N Ga Ga N N Al Al N N Ga Ga N N Al Al N N Ga Ga N N Al Al N N Ga Ga N N Al Al N N Ga Ga N N Al Al N N Ga Ga N N Al Al N N Ga Ga N N Al Al N N Ga Ga N N Al Al N N Ga Ga N N Al Al N N Ga Ga N N Al Al N N Ga Ga N N Al Al N N Ga Ga N N Al Al N N Ga Ga N N Al Al N N Ga Ga N N Al Al N N Ga Ga N N Al Al N N Ga Ga N N Al Al N N Ga Ga N N Al Al N N O Ba Ba Zr O O O O Ba Ba Zr O O O O Ba Ba Zr O O O O Ba Ba Zr O O O O Ba Ba Zr O O O O Ba Ba Zr O O O O Ba Ba Zr O O O O Ba Ba Zr O O O O Ba Ba Zr O O O O Ba Ba Zr O O O O Ba Ba Zr O O O O Ba Ba Zr O O O O Ba Ba Zr O O O O Ba Ba Zr O O O", "substrate_atoms": 144, "positions_from_the_learned_potential_A": [[-5.21, 4.7, 6.94], [-2.66, 6.17, 6.94], [-7.02, 4.48, 6.76], [-4.47, 6.38, 6.76], [-2.54, 9.03, 8.27], [0.0, 7.27, 8.27], [-4.43, 9.02, 8.3], [-1.88, 7.28, 8.3], [-5.09, 4.53, 9.9], [-2.55, 6.34, 9.9], [-7.05, 4.48, 9.87], [-4.51, 6.39, 9.87], [-2.55, 9.05, 11.45], [-0.0, 7.25, 11.45], [-4.44, 9.02, 11.45], [-1.89, 7.29, 11.45], [-5.09, 4.52, 13.02], [-2.55, 6.35, 13.02], [-7.05, 4.49, 13.02], [-4.51, 6.38, 13.02], [-2.54, 9.05, 14.59], [-0.0, 7.25, 14.59], [-4.43, 9.02, 14.59], [-1.89, 7.29, 14.59], [-5.09, 4.52, 16.16], [-2.55, 6.35, 16.16], [-7.05, 4.49, 16.16], [-4.51, 6.38, 16.16], [-2.54, 9.05, 17.73], [-0.0, 7.25, 17.73], [-4.43, 9.02, 17.73], [-1.89, 7.29, 17.73], [-5.1, 4.53, 19.29], [-2.55, 6.35, 19.29], [-7.05, 4.49, 19.31], [-4.51, 6.38, 19.31], [-2.54, 9.05, 20.9], [-0.01, 7.25, 20.78], [-4.43, 9.03, 20.91], [-1.89, 7.28, 20.86], [-5.08, 4.57, 22.47], [-2.55, 6.35, 22.47], [-7.04, 4.49, 22.49], [-4.5, 6.41, 22.48], [-2.55, 9.03, 24.07], [-0.1, 7.48, 23.55], [-4.44, 9.08, 24.13], [-1.83, 7.31, 23.94], [-5.21, 10.13, 6.94], [-7.75, 6.17, 6.94], [3.16, 4.48, 6.76], [0.62, 0.95, 6.76], [2.54, 3.6, 8.27], [-5.08, 7.27, 8.27], [0.66, 3.59, 8.3], [-6.97, 7.28, 8.3], [-5.09, 9.96, 9.9], [-7.63, 6.34, 9.9], [3.12, 4.48, 9.87], [0.58, 0.95, 9.87], [2.54, 3.62, 11.45], [-5.09, 7.25, 11.45], [0.65, 3.58, 11.45], [-6.98, 7.29, 11.45], [-5.09, 9.95, 13.02], [-7.63, 6.35, 13.02], [3.12, 4.49, 13.02], [0.58, 0.94, 13.02], [2.54, 3.62, 14.59], [-5.09, 7.25, 14.59], [0.66, 3.58, 14.59], [-6.98, 7.29, 14.59], [-5.09, 9.95, 16.16], [-7.63, 6.35, 16.16], [3.12, 4.49, 16.16], [0.58, 0.94, 16.16], [2.54, 3.62, 17.73], [-5.09, 7.25, 17.73], [0.66, 3.58, 17.73], [-6.98, 7.29, 17.73], [-5.07, 9.95, 19.31], [-7.63, 6.35, 19.29], [3.14, 4.5, 19.28], [0.59, 0.94, 19.29], [2.55, 3.62, 20.82], [-5.09, 7.26, 20.88], [0.66, 3.58, 20.88], [-6.98, 7.28, 20.87], [-5.07, 9.94, 22.53], [-7.62, 6.32, 22.45], [3.14, 4.5, 22.4], [0.6, 0.92, 22.42], [2.38, 3.41, 23.65], [-5.13, 7.34, 24.01], [0.62, 3.62, 24.03], [-6.98, 7.29, 23.98], [-0.12, 4.7, 6.94], [2.42, 6.17, 6.94], [-1.93, 4.48, 6.76], [0.62, 6.38, 6.76], [-2.54, 3.6, 8.27], [0.0, 1.84, 8.27], [-4.43, 3.59, 8.3], [-1.88, 1.85, 8.3], [-0.0, 4.53, 9.9], [2.54, 6.34, 9.9], [-1.97, 4.48, 9.87], [0.58, 6.39, 9.87], [-2.55, 3.62, 11.45], [-0.0, 1.82, 11.45], [-4.44, 3.58, 11.45], [-1.89, 1.85, 11.45], [-0.0, 4.52, 13.02], [2.54, 6.35, 13.02], [-1.96, 4.49, 13.02], [0.58, 6.38, 13.02], [-2.54, 3.62, 14.59], [-0.0, 1.82, 14.59], [-4.43, 3.58, 14.59], [-1.89, 1.85, 14.59], [-0.0, 4.52, 16.16], [2.54, 6.35, 16.16], [-1.96, 4.49, 16.16], [0.58, 6.38, 16.16], [-2.54, 3.62, 17.73], [-0.0, 1.82, 17.73], [-4.43, 3.58, 17.73], [-1.89, 1.85, 17.73], [-0.0, 4.51, 19.29], [2.55, 6.35, 19.29], [-1.96, 4.5, 19.29], [0.6, 6.36, 19.26], [-2.55, 3.62, 20.85], [0.0, 1.81, 20.85], [-4.45, 3.59, 20.87], [-1.89, 1.85, 20.85], [-0.04, 4.54, 22.45], [2.56, 6.36, 22.44], [-1.97, 4.5, 22.41], [0.61, 6.35, 22.33], [-2.57, 3.53, 23.91], [-0.06, 1.82, 23.9], [-4.41, 3.59, 24.01], [-1.9, 1.81, 23.99], [-0.75, 2.01, 45.08], [-4.7, 5.53, 44.03], [-8.49, 7.2, 44.04], [-3.99, 8.95, 44.06], [-7.41, 4.77, 44.03], [-6.04, 8.51, 44.04], [-9.93, 5.31, 42.78], [-1.03, 2.6, 42.37], [-5.98, 8.42, 41.13], [-7.32, 4.59, 41.12], [-0.28, 1.03, 41.17], [1.67, 1.94, 41.18], [-4.79, 5.58, 41.17], [-0.92, 2.41, 39.68], [-4.74, 10.56, 39.68], [-4.7, 5.68, 38.22], [1.59, 1.86, 38.22], [-4.1, 9.2, 38.22], [-7.24, 4.66, 38.22], [-6.06, 8.31, 38.22], [-4.74, 10.56, 36.76], [-0.92, 2.41, 36.76], [-5.97, 8.4, 35.31], [-7.32, 4.57, 35.31], [-0.29, 1.05, 35.31], [1.67, 1.94, 35.31], [-4.78, 5.6, 35.3], [-0.92, 2.41, 33.85], [-4.74, 10.56, 33.85], [-4.7, 5.68, 32.39], [1.59, 1.86, 32.39], [-4.1, 9.2, 32.39], [-7.24, 4.66, 32.39], [-6.06, 8.31, 32.39], [-4.74, 10.56, 30.93], [-0.92, 2.41, 30.93], [-6.03, 8.47, 29.56], [-7.3, 4.41, 29.58], [-0.12, 1.05, 29.36], [1.71, 1.99, 29.61], [-4.91, 5.6, 29.6], [-0.84, 2.5, 27.92], [-9.52, 5.13, 27.93], [-4.47, 4.62, 26.47], [-7.57, 6.63, 26.5], [-4.38, 8.9, 26.48], [-7.37, 4.05, 25.82], [-6.32, 8.87, 26.85], [0.31, 1.54, 25.62], [-3.29, 7.44, 45.08], [2.93, 5.53, 44.03], [-0.86, 7.2, 44.04], [-1.45, 3.52, 44.06], [0.22, 4.77, 44.03], [-3.5, 3.07, 44.04], [-2.3, 5.31, 42.78], [-3.57, 8.03, 42.37], [-3.43, 2.98, 41.13], [0.31, 4.59, 41.12], [-2.82, 6.47, 41.17], [-0.88, 7.37, 41.18], [2.84, 5.58, 41.17], [-3.47, 7.84, 39.68], [-2.19, 5.13, 39.68], [2.93, 5.68, 38.22], [-0.96, 7.29, 38.22], [-1.56, 3.77, 38.22], [0.4, 4.66, 38.22], [-3.51, 2.88, 38.22], [-2.19, 5.13, 36.76], [-3.46, 7.84, 36.76], [-3.43, 2.97, 35.31], [0.31, 4.57, 35.31], [-2.83, 6.49, 35.31], [-0.88, 7.38, 35.31], [2.85, 5.6, 35.3], [-3.47, 7.84, 33.85], [-2.19, 5.13, 33.85], [2.93, 5.68, 32.39], [-0.96, 7.29, 32.39], [-1.56, 3.77, 32.39], [0.4, 4.66, 32.39], [-3.51, 2.88, 32.39], [-2.19, 5.13, 30.93], [-3.46, 7.84, 30.93], [-3.26, 2.85, 29.56], [0.27, 4.63, 29.5], [-2.97, 6.4, 29.45], [-0.93, 7.35, 29.39], [2.96, 5.7, 29.4], [-3.53, 7.87, 28.01], [-2.48, 4.99, 28.11], [3.05, 5.78, 26.5], [-1.5, 6.8, 26.52], [-0.37, 3.49, 26.17], [0.57, 5.01, 26.91], [-2.03, 4.3, 25.44], [-4.61, 6.88, 25.66]], "relaxed_positions_A": [[-5.21, 4.7, 6.94], [-2.66, 6.17, 6.94], [-7.02, 4.48, 6.76], [-4.47, 6.38, 6.76], [-2.54, 9.03, 8.27], [0.0, 7.27, 8.27], [-4.43, 9.02, 8.3], [-1.88, 7.28, 8.3], [-5.09, 4.53, 9.9], [-2.55, 6.34, 9.9], [-7.05, 4.48, 9.87], [-4.51, 6.39, 9.87], [-2.55, 9.05, 11.45], [-0.0, 7.25, 11.45], [-4.44, 9.02, 11.45], [-1.89, 7.29, 11.45], [-5.09, 4.52, 13.02], [-2.55, 6.35, 13.02], [-7.05, 4.49, 13.02], [-4.51, 6.38, 13.02], [-2.54, 9.05, 14.59], [-0.0, 7.25, 14.59], [-4.43, 9.02, 14.59], [-1.89, 7.29, 14.59], [-5.09, 4.52, 16.16], [-2.55, 6.35, 16.16], [-7.05, 4.49, 16.16], [-4.51, 6.38, 16.16], [-2.54, 9.05, 17.73], [-0.0, 7.25, 17.73], [-4.43, 9.02, 17.73], [-1.89, 7.29, 17.73], [-5.1, 4.53, 19.3], [-2.55, 6.35, 19.3], [-7.05, 4.49, 19.31], [-4.51, 6.38, 19.31], [-2.54, 9.05, 20.9], [-0.01, 7.25, 20.79], [-4.43, 9.03, 20.91], [-1.89, 7.28, 20.86], [-5.08, 4.58, 22.48], [-2.55, 6.35, 22.48], [-7.04, 4.49, 22.5], [-4.5, 6.41, 22.49], [-2.55, 9.03, 24.09], [-0.09, 7.48, 23.57], [-4.43, 9.08, 24.14], [-1.82, 7.31, 23.95], [-5.21, 10.13, 6.94], [-7.75, 6.17, 6.94], [3.16, 4.48, 6.76], [0.62, 0.95, 6.76], [2.54, 3.6, 8.27], [-5.08, 7.27, 8.27], [0.66, 3.59, 8.3], [-6.97, 7.28, 8.3], [-5.09, 9.96, 9.9], [-7.63, 6.34, 9.9], [3.12, 4.48, 9.87], [0.58, 0.95, 9.87], [2.54, 3.62, 11.45], [-5.09, 7.25, 11.45], [0.65, 3.58, 11.45], [-6.98, 7.29, 11.45], [-5.09, 9.95, 13.02], [-7.63, 6.35, 13.02], [3.12, 4.49, 13.02], [0.58, 0.94, 13.02], [2.54, 3.62, 14.59], [-5.09, 7.25, 14.59], [0.66, 3.58, 14.59], [-6.98, 7.29, 14.59], [-5.09, 9.95, 16.16], [-7.63, 6.35, 16.16], [3.12, 4.49, 16.16], [0.58, 0.94, 16.16], [2.54, 3.62, 17.73], [-5.09, 7.25, 17.73], [0.66, 3.58, 17.73], [-6.98, 7.29, 17.73], [-5.07, 9.95, 19.32], [-7.63, 6.35, 19.3], [3.14, 4.49, 19.29], [0.59, 0.94, 19.29], [2.55, 3.61, 20.83], [-5.08, 7.26, 20.89], [0.66, 3.58, 20.88], [-6.98, 7.28, 20.87], [-5.07, 9.94, 22.54], [-7.62, 6.32, 22.46], [3.14, 4.5, 22.42], [0.6, 0.92, 22.43], [2.4, 3.42, 23.7], [-5.12, 7.34, 24.03], [0.62, 3.62, 24.04], [-6.98, 7.29, 23.99], [-0.12, 4.7, 6.94], [2.42, 6.17, 6.94], [-1.93, 4.48, 6.76], [0.62, 6.38, 6.76], [-2.54, 3.6, 8.27], [0.0, 1.84, 8.27], [-4.43, 3.59, 8.3], [-1.88, 1.85, 8.3], [-0.0, 4.53, 9.9], [2.54, 6.34, 9.9], [-1.97, 4.48, 9.87], [0.58, 6.39, 9.87], [-2.55, 3.62, 11.45], [-0.0, 1.82, 11.45], [-4.44, 3.58, 11.45], [-1.89, 1.85, 11.45], [-0.0, 4.52, 13.02], [2.54, 6.35, 13.02], [-1.96, 4.49, 13.02], [0.58, 6.38, 13.02], [-2.54, 3.62, 14.59], [-0.0, 1.82, 14.59], [-4.43, 3.58, 14.59], [-1.89, 1.85, 14.59], [-0.0, 4.52, 16.16], [2.54, 6.35, 16.16], [-1.96, 4.49, 16.16], [0.58, 6.38, 16.16], [-2.54, 3.62, 17.73], [-0.0, 1.82, 17.73], [-4.43, 3.58, 17.73], [-1.89, 1.85, 17.73], [-0.0, 4.51, 19.3], [2.55, 6.35, 19.29], [-1.96, 4.5, 19.29], [0.59, 6.36, 19.27], [-2.55, 3.62, 20.86], [0.0, 1.81, 20.86], [-4.45, 3.6, 20.88], [-1.89, 1.85, 20.85], [-0.04, 4.54, 22.46], [2.56, 6.36, 22.45], [-1.97, 4.5, 22.41], [0.61, 6.35, 22.34], [-2.56, 3.54, 23.92], [-0.05, 1.81, 23.92], [-4.4, 3.59, 24.02], [-1.9, 1.82, 23.99], [-0.73, 2.01, 45.08], [-4.68, 5.53, 44.04], [-8.48, 7.2, 44.05], [-3.98, 8.95, 44.06], [-7.39, 4.77, 44.04], [-6.03, 8.51, 44.04], [-9.91, 5.31, 42.78], [-1.01, 2.6, 42.38], [-5.96, 8.42, 41.14], [-7.31, 4.59, 41.12], [-0.26, 1.03, 41.17], [1.68, 1.94, 41.19], [-4.77, 5.58, 41.18], [-0.91, 2.41, 39.69], [-4.72, 10.56, 39.69], [-4.68, 5.68, 38.23], [1.6, 1.86, 38.23], [-4.09, 9.2, 38.23], [-7.22, 4.66, 38.23], [-6.04, 8.31, 38.23], [-4.72, 10.56, 36.77], [-0.9, 2.41, 36.77], [-5.96, 8.4, 35.31], [-7.3, 4.57, 35.31], [-0.27, 1.05, 35.31], [1.68, 1.94, 35.31], [-4.77, 5.6, 35.31], [-0.91, 2.41, 33.85], [-4.72, 10.56, 33.86], [-4.68, 5.68, 32.4], [1.6, 1.86, 32.4], [-4.09, 9.2, 32.4], [-7.22, 4.66, 32.4], [-6.04, 8.31, 32.39], [-4.72, 10.56, 30.94], [-0.9, 2.41, 30.94], [-6.01, 8.46, 29.57], [-7.29, 4.41, 29.59], [-0.11, 1.06, 29.38], [1.72, 1.98, 29.61], [-4.9, 5.61, 29.62], [-0.81, 2.51, 27.95], [-9.53, 5.12, 27.94], [-4.48, 4.62, 26.5], [-7.58, 6.64, 26.55], [-4.36, 8.9, 26.49], [-7.37, 4.06, 25.84], [-6.32, 8.87, 26.82], [0.33, 1.54, 25.63], [-3.28, 7.44, 45.08], [2.95, 5.53, 44.04], [-0.84, 7.2, 44.05], [-1.43, 3.52, 44.06], [0.24, 4.77, 44.04], [-3.48, 3.07, 44.04], [-2.28, 5.31, 42.78], [-3.56, 8.03, 42.38], [-3.42, 2.98, 41.14], [0.32, 4.59, 41.12], [-2.81, 6.47, 41.17], [-0.86, 7.38, 41.19], [2.86, 5.58, 41.18], [-3.45, 7.84, 39.69], [-2.18, 5.13, 39.69], [2.95, 5.68, 38.23], [-0.94, 7.29, 38.23], [-1.54, 3.77, 38.23], [0.41, 4.66, 38.23], [-3.5, 2.88, 38.23], [-2.18, 5.13, 36.77], [-3.45, 7.84, 36.77], [-3.41, 2.97, 35.31], [0.33, 4.57, 35.31], [-2.81, 6.49, 35.31], [-0.86, 7.38, 35.31], [2.86, 5.6, 35.31], [-3.45, 7.84, 33.85], [-2.18, 5.13, 33.86], [2.95, 5.68, 32.4], [-0.94, 7.29, 32.4], [-1.54, 3.77, 32.4], [0.41, 4.66, 32.4], [-3.5, 2.88, 32.39], [-2.18, 5.13, 30.94], [-3.45, 7.84, 30.94], [-3.25, 2.85, 29.59], [0.28, 4.64, 29.51], [-2.96, 6.39, 29.47], [-0.92, 7.35, 29.39], [2.97, 5.7, 29.41], [-3.53, 7.86, 28.03], [-2.48, 4.99, 28.12], [3.08, 5.79, 26.56], [-1.48, 6.8, 26.55], [-0.36, 3.49, 26.18], [0.58, 5.02, 26.9], [-2.03, 4.31, 25.45], [-4.59, 6.88, 25.68]], "largest_force_eV_per_A": 0.012}, "notes_on_the_results": {"warnings": ["Ba₂ZrO₄'s bare levels, and so the dipole, are those of its partly filled plane, and may be far from a real surface's. So may the line-up, where the crystals hardly bond.", "The joined cell has rearranged, moving an atom of O in Ba₂ZrO₄ by 2.3 Å, and another search could end elsewhere."]}, "run_times": ["structure search with the learned potential PET-MAD and D3 (242 atoms): 561 s on 16 vCPUs (Intel Xeon).", "r²SCAN+rVV10 potentials and edges of a bulk crystal in our DFT code, 2 runs (7 to 8 atoms): 5 to 8 s each on 16 vCPUs (AMD EPYC).", "HSE06 band edges of a bulk crystal in our DFT code, 2 runs (7 to 8 atoms): 7 to 9 s each on 16 vCPUs (AMD EPYC).", "r²SCAN+rVV10 relaxation of a slab in our DFT code, 5 runs (98 to 242 atoms): 81 to 717 s each on 16 vCPUs (AMD EPYC).", "r²SCAN+rVV10 single point of a slab in our DFT code, 5 runs (98 to 242 atoms): 74 to 468 s each on 16 vCPUs (AMD EPYC, Intel Xeon)."]}